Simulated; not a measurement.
{"material": "amorphous Si₅₇Mg₃₂Sc₁₁ oxide", "family": "silicate, aluminate and oxynitride glasses", "design": {"Al": 0, "Mg": 32, "Sr": 0, "La": 0, "Y": 0, "Sc": 11, "Ta": 0, "Ti": 0, "nitrogen": 0}, "nominal_atomic_percent": {"Si": 21.71, "Mg": 12.19, "Sc": 4.19, "O": 61.91}, "method": "One small cell of this glass, which a learned potential quenched from the melt. r²SCAN in the DFT code relaxed the atoms without spin, in a cell whose volume the potential had set, and HSE06 was run on the result. A gap lies between a cell's highest filled and lowest empty levels at Γ, so tail and defect states count. The formation energy is from the elements' crystals and O₂ and N₂ molecules, with no correction. The quench is many orders of magnitude faster than any real melt's, and the glass has no hydrogen or pores, so a deposited film may be denser or lighter. This composition may crystallise or unmix when it is really melted.", "check_against_measurements": "None of these values has been checked against measurements.", "atoms_in_the_cell": {"Mg": 10, "O": 49, "Sc": 2, "Si": 18}, "shows_crystalline_order": false, "formation_energy_ev_per_atom": -2.977, "r2scan_gap_ev": 4.326, "hse06_gap_ev": 5.619, "relaxation": {"converged": true, "steps": 12, "energy_change_ev": -0.114, "largest_force_left_ev_per_angstrom": 0.039}, "structure_from_the_learned_potential": {"cubic_cell_side_angstrom": 10.15, "positions_angstrom": {"Mg": [[2.336, 7.265, 1.641], [2.308, 2.573, 4.925], [0.298, 7.894, 9.135], [4.269, 0.83, 5.011], [9.589, 2.614, 6.951], [8.343, 0.003, 9.173], [9.551, 5.303, 2.27], [9.222, 9.223, 6.675], [0.711, 4.347, 9.659], [6.38, 8.37, 5.001]], "O": [[9.084, 8.625, 2.749], [1.994, 4.233, 6.074], [8.3, 8.2, 5.181], [2.339, 0.571, 9.511], [4.426, 9.24, 0.163], [2.194, 8.573, 2.951], [6.03, 7.264, 9.481], [7.546, 2.084, 4.613], [7.478, 6.233, 7.737], [3.628, 1.762, 6.614], [6.414, 3.989, 9.859], [9.345, 4.668, 6.741], [0.636, 2.512, 8.476], [2.374, 0.682, 4.419], [1.263, 5.405, 1.371], [5.511, 2.253, 1.505], [4.621, 6.968, 1.48], [7.571, 1.634, 0.098], [6.146, 2.52, 6.731], [1.991, 8.143, 10.084], [0.556, 8.939, 4.961], [3.313, 3.621, 1.651], [7.513, 8.908, 7.927], [10.12, 6.507, 3.934], [5.095, 1.914, 8.981], [8.152, 6.469, 1.507], [3.232, 6.416, 6.663], [5.445, 7.756, 6.81], [8.951, 8.575, 0.11], [8.314, 1.038, 6.898], [1.461, 3.866, 3.514], [5.45, 4.654, 2.697], [0.1, 9.969, 8.324], [3.368, 8.794, 7.966], [5.492, 7.036, 3.992], [10.052, 1.208, 0.341], [4.233, 4.13, 7.579], [9.116, 3.797, 0.689], [3.335, 8.728, 5.385], [9.493, 5.762, 9.173], [4.243, 2.517, 3.893], [6.064, 0.138, 5.467], [10.109, 2.509, 5.071], [9.922, 7.366, 7.255], [3.157, 5.844, 3.085], [6.71, 8.688, 1.462], [2.018, 5.198, 8.619], [8.87, 4.222, 3.709], [8.974, 1.866, 2.527]], "Sc": [[7.655, 5.405, 10.009], [0.319, 4.771, 4.995]], "Si": [[3.009, 9.241, 9.478], [9.135, 6.019, 7.589], [8.897, 2.641, 3.966], [6.075, 2.458, 0.001], [9.557, 8.008, 4.185], [8.265, 8.108, 1.468], [6.607, 7.612, 7.965], [2.091, 9.273, 4.348], [4.799, 6.133, 2.936], [8.924, 2.202, 0.962], [5.446, 8.095, 0.645], [3.775, 7.899, 6.709], [2.832, 4.945, 7.291], [7.008, 1.376, 5.962], [2.284, 4.622, 2.386], [4.692, 2.566, 7.492], [4.669, 3.202, 2.521], [0.833, 1.046, 9.134]]}}, "structure_relaxed_by_dft": {"cubic_cell_side_angstrom": 10.15, "positions_angstrom": {"Mg": [[2.321, 7.287, 1.658], [2.256, 2.59, 4.874], [0.334, 7.917, 9.095], [4.264, 0.887, 5.072], [9.61, 2.636, 6.939], [8.378, 10.149, 9.192], [9.526, 5.228, 2.203], [9.234, 9.228, 6.653], [0.684, 4.317, 9.666], [6.377, 8.434, 4.966]], "O": [[9.083, 8.598, 2.713], [1.977, 4.195, 6.086], [8.292, 8.228, 5.161], [2.355, 0.578, 9.476], [4.419, 9.257, 0.154], [2.198, 8.619, 2.939], [6.025, 7.301, 9.438], [7.531, 2.141, 4.641], [7.451, 6.286, 7.719], [3.652, 1.701, 6.721], [6.514, 3.994, 9.949], [9.321, 4.672, 6.694], [0.615, 2.478, 8.502], [2.379, 0.688, 4.462], [1.281, 5.455, 1.36], [5.55, 2.277, 1.583], [4.649, 6.958, 1.431], [7.61, 1.627, 0.148], [6.155, 2.508, 6.792], [1.984, 8.165, 10.101], [0.537, 8.95, 4.941], [3.332, 3.655, 1.652], [7.495, 8.967, 7.915], [10.106, 6.509, 3.923], [5.139, 1.952, 9.068], [8.108, 6.44, 1.468], [3.266, 6.364, 6.667], [5.438, 7.802, 6.773], [8.944, 8.497, 0.061], [8.348, 1.051, 6.873], [1.465, 3.899, 3.484], [5.447, 4.679, 2.745], [0.125, 9.925, 8.299], [3.331, 8.742, 7.971], [5.508, 7.131, 3.917], [10.036, 1.049, 0.331], [4.177, 4.088, 7.678], [9.35, 3.667, 0.784], [3.31, 8.69, 5.379], [9.376, 5.644, 9.16], [4.218, 2.558, 3.932], [6.071, 0.175, 5.455], [10.131, 2.506, 5.063], [9.904, 7.341, 7.28], [3.167, 5.892, 3.058], [6.72, 8.702, 1.41], [1.928, 5.217, 8.585], [8.885, 4.197, 3.682], [8.987, 1.761, 2.581]], "Sc": [[7.486, 5.585, 9.888], [0.317, 4.781, 4.966]], "Si": [[3.005, 9.24, 9.472], [9.112, 5.99, 7.582], [8.905, 2.619, 3.971], [6.128, 2.469, 0.084], [9.548, 8.007, 4.168], [8.26, 8.073, 1.439], [6.595, 7.681, 7.917], [2.083, 9.282, 4.351], [4.806, 6.163, 2.922], [9.009, 2.117, 1.015], [5.438, 8.114, 0.625], [3.757, 7.864, 6.691], [2.801, 4.911, 7.307], [7.015, 1.396, 5.98], [2.291, 4.659, 2.369], [4.703, 2.551, 7.559], [4.663, 3.229, 2.561], [0.833, 1.006, 9.119]]}}, "run_times": ["a learned potential's quench at 7 K/ps in LAMMPS, 4 melts to a run, 4 runs (399 atoms): 4,767 to 5,660 s each on 4 vCPUs (AMD EPYC).", "a learned potential's quench of 6 small cells in LAMMPS (81 atoms): 290 s on 4 vCPUs (AMD EPYC).", "r²SCAN relaxation, 6 runs (79 to 81 atoms): 33 to 104 s each on 16 vCPUs (Intel Xeon).", "r²SCAN single point, 6 runs (79 to 81 atoms): 7 to 14 s each on 16 vCPUs (Intel Xeon).", "HSE06 single point, 6 runs (79 to 81 atoms): 16 to 38 s each on 16 vCPUs (Intel Xeon)."]}